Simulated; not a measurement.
{"series": "On surfaces of ZrF₄, a metal atom takes 1 CO", "what_changes": "the face or the site", "about": "These values are gathered from the members' own records, and the series may have further members that aren't given here. A pair of members is compared in the methods that have both. The methods disagree on it if two put it in opposite orders, each by more than any stated margin, and it's otherwise too close to tell if one is within that margin. Signs are counted likewise. A percentage is null where the mean size is within the margin. Agreement between methods doesn't show that they're right.", "quantities": [{"quantity": "the energy to take up the last ligand, in eV", "methods_and_checks": ["A model of a step in thermal atomic layer etching. Materials and reagents are varied systematically, so this pair needn't be a known or workable etch. Each value is the energy of its equation's right side less the left, so a large positive one is a very unfavourable step. What isn't in square brackets is a gas. Each gas is the one written molecule, though some would condense or form dimers, as those of Al and Ga do strongly. Plane-wave PAW DFT, with no zero-point terms. Learned potentials proposed the structures, r²SCAN+rVV10 converged them, and any other method is a single point on those. RPBE has no dispersion term, so can put a state that dispersion binds, as it does a large adsorbed molecule, far too high. This sort of step hasn't been checked against measurements on surfaces. With two or more ligands on the atom, one search alone can miss a far lower form. "], "members": [{"member": "amorphous ZrF₄", "note": "[surface] + CO → [Zr with 1 CO]. Its own record lists a doubt.", "r²SCAN+rVV10": -0.38, "HSE06-D3(BJ)": -0.29, "rev-vdW-DF2": -0.25, "RPBE": 0.18, "ωB97M-V": -0.31}, {"member": "β-ZrF₄(-111)", "note": "[surface] + CO → [Zr with 1 CO].", "r²SCAN+rVV10": -0.27, "HSE06-D3(BJ)": -0.2, "rev-vdW-DF2": -0.16, "RPBE": 0.19, "ωB97M-V": -0.21}, {"member": "β-ZrF₄(100)", "note": "[surface] + CO → [Zr with 1 CO].", "r²SCAN+rVV10": -0.49, "HSE06-D3(BJ)": -0.41, "rev-vdW-DF2": -0.35, "RPBE": 0.14, "ωB97M-V": -0.44}, {"member": "β-ZrF₄(100) with one added ZrF₄ unit", "note": "[surface] + CO → [Zr with 1 CO]. It starts from a rebuilt surface, 0.06 eV below the prepared one in r²SCAN+rVV10, in which the Zr atom has 6 F as neighbours. HSE06-D3(BJ), rev-vdW-DF2 and above all RPBE put the prepared surface below the rebuilt one, which shifts their values wherever only one side is rebuilt.", "r²SCAN+rVV10": -0.45, "ωB97M-V": -0.36}]}, {"quantity": "the energy for the atom to leave with its ligands, in eV", "methods_and_checks": ["A model of a step in thermal atomic layer etching. Materials and reagents are varied systematically, so this pair needn't be a known or workable etch. Each value is the energy of its equation's right side less the left, so a large positive one is a very unfavourable step. What isn't in square brackets is a gas. Each gas is the one written molecule, though some would condense or form dimers, as those of Al and Ga do strongly. Plane-wave PAW DFT, with no zero-point terms. Learned potentials proposed the structures, r²SCAN+rVV10 converged them, and any other method is a single point on those. RPBE has no dispersion term, so can put a state that dispersion binds, as it does a large adsorbed molecule, far too high. This sort of step hasn't been checked against measurements on surfaces. With two or more ligands on the atom, one search alone can miss a far lower form. "], "members": [{"member": "amorphous ZrF₄", "note": "[Zr with 1 CO] → [vacancy] + ZrF₄(CO). Its own record lists a doubt.", "r²SCAN+rVV10": 3.01, "HSE06-D3(BJ)": 2.73, "rev-vdW-DF2": 2.37, "ωB97M-V": 2.98}, {"member": "β-ZrF₄(-111)", "note": "[Zr with 1 CO] → [vacancy] + ZrF₄(CO).", "r²SCAN+rVV10": 2.67, "HSE06-D3(BJ)": 2.32, "rev-vdW-DF2": 1.92, "RPBE": 0.23, "ωB97M-V": 2.65}, {"member": "β-ZrF₄(100)", "note": "[Zr with 1 CO] → [vacancy] + ZrF₄(CO).", "r²SCAN+rVV10": 3.6, "HSE06-D3(BJ)": 3.22, "rev-vdW-DF2": 2.65, "RPBE": 0.4, "ωB97M-V": 3.63}, {"member": "β-ZrF₄(100) with one added ZrF₄ unit", "note": "[Zr with 1 CO] → [vacancy] + ZrF₄(CO). It starts from a rebuilt surface, 0.06 eV below the prepared one in r²SCAN+rVV10, in which the Zr atom has 6 F as neighbours. HSE06-D3(BJ), rev-vdW-DF2 and above all RPBE put the prepared surface below the rebuilt one, which shifts their values wherever only one side is rebuilt.", "r²SCAN+rVV10": 2.21, "HSE06-D3(BJ)": 1.82, "rev-vdW-DF2": 1.49, "RPBE": -0.18, "ωB97M-V": 2.18}]}, {"quantity": "the energy of the whole removal from this site, in eV", "methods_and_checks": ["A model of a step in thermal atomic layer etching. Materials and reagents are varied systematically, so this pair needn't be a known or workable etch. Each value is the energy of its equation's right side less the left, so a large positive one is a very unfavourable step. What isn't in square brackets is a gas. Each gas is the one written molecule, though some would condense or form dimers, as those of Al and Ga do strongly. Plane-wave PAW DFT, with no zero-point terms. Learned potentials proposed the structures, r²SCAN+rVV10 converged them, and any other method is a single point on those. RPBE has no dispersion term, so can put a state that dispersion binds, as it does a large adsorbed molecule, far too high. This sort of step hasn't been checked against measurements on surfaces. With two or more ligands on the atom, one search alone can miss a far lower form. "], "members": [{"member": "amorphous ZrF₄", "note": "[surface] + CO → [vacancy] + ZrF₄(CO). Its own record lists a doubt.", "r²SCAN+rVV10": 2.63, "HSE06-D3(BJ)": 2.44, "rev-vdW-DF2": 2.12, "ωB97M-V": 2.68}, {"member": "β-ZrF₄(-111)", "note": "[surface] + CO → [vacancy] + ZrF₄(CO).", "r²SCAN+rVV10": 2.4, "HSE06-D3(BJ)": 2.12, "rev-vdW-DF2": 1.75, "RPBE": 0.42, "ωB97M-V": 2.44}, {"member": "β-ZrF₄(100)", "note": "[surface] + CO → [vacancy] + ZrF₄(CO).", "r²SCAN+rVV10": 3.11, "HSE06-D3(BJ)": 2.8, "rev-vdW-DF2": 2.29, "ωB97M-V": 3.19}, {"member": "β-ZrF₄(100) with one added ZrF₄ unit", "note": "[surface] + CO → [vacancy] + ZrF₄(CO). It starts from a rebuilt surface, 0.06 eV below the prepared one in r²SCAN+rVV10, in which the Zr atom has 6 F as neighbours. HSE06-D3(BJ), rev-vdW-DF2 and above all RPBE put the prepared surface below the rebuilt one, which shifts their values wherever only one side is rebuilt.", "r²SCAN+rVV10": 1.76, "HSE06-D3(BJ)": 1.24, "ωB97M-V": 1.82}]}]}